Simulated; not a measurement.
{"series": "Adsorption of CF4 on monoclinic ZrO₂(-111)", "what_changes": "how the surface is ended", "about": "These values are gathered from the members' own records, and the series may have further members that aren't given here. A pair of members is compared in the methods that have both. The methods disagree on it if two put it in opposite orders, each by more than any stated margin, and it's otherwise too close to tell if one is within that margin. Signs are counted likewise. A percentage is null where the mean size is within the margin. Agreement between methods doesn't show that they're right.", "quantities": [{"quantity": "adsorption energy, in eV", "methods_and_checks": ["Plane-wave PAW DFT, with one adsorbate in a periodic slab's cell. A learned potential proposed the poses, r²SCAN+rVV10 relaxed the best, and the other functionals took its lowest structure, which they relaxed again on metals and left as it was elsewhere, so another form may be lower in them. Each value is for the lowest structure found in which the adsorbate stays whole, counted from the clean slab and the free adsorbate, and is negative for binding. A member that reacted in every start, or in effect in its lowest structure, is missing. Reactions weren't searched for and no barrier was calculated, so a member with no remark on a lower product may be only metastable too. Members can also differ in their cell, as each one's coverage shows, and unlike surfaces in their slab's thickness and in how fully they're ended."], "members": [{"member": "bare monoclinic ZrO₂(-111)", "note": "0.8 per nm²; F bonded to the surface's Zr at 2.67 Å; its class is unchecked against measurements", "r²SCAN+rVV10": -0.42, "rev-vdW-DF2": -0.26, "RPBE-D3": -0.13, "HSE06-D3": -0.29, "ωB97M-V": -0.41}, {"member": "fluorinated monoclinic ZrO₂(-111), with 18.0 F per nm²", "note": "0.8 per nm²; no bond to the surface; counted from a metastable form of the clean slab; its class is unchecked against measurements", "r²SCAN+rVV10": -0.31, "rev-vdW-DF2": -0.18, "RPBE-D3": -0.07, "HSE06-D3": -0.2, "ωB97M-V": -0.29}, {"member": "hydroxylated monoclinic ZrO₂(-111), with 4.5 bridging OH per nm²", "note": "0.8 per nm²; F bonded to the surface's Zr at 2.68 Å; its class is unchecked against measurements", "r²SCAN+rVV10": -0.38, "rev-vdW-DF2": -0.24, "RPBE-D3": -0.15, "HSE06-D3": -0.27, "ωB97M-V": -0.37}], "agreement": {"margin": 0.05, "all methods": {"on_each_member's_sign": {"agree": 3, "disagree": 0}, "on_each_pair's_order": {"agree": 2, "disagree": 0, "too_close_to_tell": 1}}, "rev-vdW-DF2 against r²SCAN+rVV10": {"on_each_member's_sign": {"agree": 3, "disagree": 0}, "on_each_pair's_order": {"agree": 2, "disagree": 0, "too_close_to_tell": 1}, "mean_difference": 0.143, "mean_absolute_difference_as_percent_of_the_mean_size": 38.7, "mean_absolute_difference_in_changes_between_members_as_percent_of_their_mean_size": 27.3}, "RPBE-D3 against r²SCAN+rVV10": {"on_each_member's_sign": {"agree": 3, "disagree": 0}, "on_each_pair's_order": {"agree": 2, "disagree": 0, "too_close_to_tell": 1}, "mean_difference": 0.253, "mean_absolute_difference_as_percent_of_the_mean_size": 68.5, "mean_absolute_difference_in_changes_between_members_as_percent_of_their_mean_size": 54.5}, "HSE06-D3 against r²SCAN+rVV10": {"on_each_member's_sign": {"agree": 3, "disagree": 0}, "on_each_pair's_order": {"agree": 2, "disagree": 0, "too_close_to_tell": 1}, "mean_difference": 0.117, "mean_absolute_difference_as_percent_of_the_mean_size": 31.5, "mean_absolute_difference_in_changes_between_members_as_percent_of_their_mean_size": 18.2}, "ωB97M-V against r²SCAN+rVV10": {"on_each_member's_sign": {"agree": 3, "disagree": 0}, "on_each_pair's_order": {"agree": 2, "disagree": 0, "too_close_to_tell": 1}, "mean_difference": 0.0133, "mean_absolute_difference_as_percent_of_the_mean_size": 3.6, "mean_absolute_difference_in_changes_between_members_as_percent_of_their_mean_size": 9.1}}}]}